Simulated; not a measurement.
{"material": "Fm-3m BaO(100) on P6₃/mmc WSe₂(0001)", "family": "junctions of semiconductors and insulators", "design": {"substrate": "WSe2", "film": "BaO", "fit": 1}, "method": "One abrupt interface between two stoichiometric slabs in vacuum, at 0 K, with the film strained to the substrate. Indices are on the axes of each space group's standard setting. Each crystal was relaxed beforehand in r²SCAN+rVV10 in VASP. The learned potential PET-MAD ranked its faces and endings, and with D3 chose the arrangement, and but for magnetic metals and some other magnets set the film's thinning and inner displacements and each slab's far face, which DFT holds as they are. r²SCAN+rVV10 in our DFT code (PAW, 480 eV, dipole correction) relaxed up to 6 Å on each side of the interface, and the same atoms of each slab alone, for up to three pairs of endings. The values are those of the pair with the highest work of separation less the cost of its two cuts, which is the potential's less what the bare slabs gain in DFT. Band edges are those of the unstrained bulk crystals in HSE06, plus any spin–orbit shift from r²SCAN in VASP, lined up by the atoms' potentials in each slab's middle, and followed to the interface along any field there.", "check_against_measurements": {"summary": "The valence offsets were compared with published measurements on 103 pairs, whatever face was measured, and the conduction offsets on 40, many of them derived from measured gaps. They were 0.91 and 0.93 eV off (root mean square). Half of the valence offsets were within 0.38 eV, but 19 missed by over 1 eV, and the worst by 3.9 eV. Sorted afterwards, those with a face that is said to be made neutral by a partly filled plane, or with a warning of a field, did no better than predicting no change, and those with a gap of over 6 eV were about 1.2 eV off. The work and the dipole are unchecked. About a fifth of the library was added after this comparison: most of its magnets, ordered alloys and semimetals, every crystal of over 24 atoms, and those with Pr, Nd or a noble gas.", "properties": {"valence offset": {"bar": "missed, with a mean error in a change of 0.92 eV, against a bar of 0.35 and 1.76 for predicting no change", "least_change_taken_as_resolved": "0.95 eV"}, "conduction offset": {"bar": "missed, with a mean error in a change of 0.70 eV, against a bar of 0.35 and 1.42 for predicting no change", "least_change_taken_as_resolved": "0.95 eV"}}}, "known_limit": "Our DFT code often warns that a k-mesh, which is shifted off Γ, lacks the crystal's symmetry. For 107 bulk crystals with that warning, the HSE06 gaps were within 0.1 eV of VASP's. Its effect on the slabs is untested.", "warnings": ["Nothing tests how far the two crystals would react in time, or whether this interface could be grown. Other faces, endings or oxygen contents can give very different values."], "substrate": {"formula": "WSe2", "space_group": "P6_3/mmc", "lattice_lengths_A": [3.299, 3.299, 13.083], "face": "(0001)", "cells_in_the_ending": 1, "outer_planes_before_relaxing": "Se, W at 1.7 Å", "on_the_relaxed_bare_face": "each element's outermost atom lies at a depth of 0.0 Å for Se and 1.7 Å for W", "hse06_gap_eV": 1.42, "r2scan_rvv10_gap_without_spin_orbit_coupling_eV": 1.12, "spin_orbit_coupling_included": true, "bare_ionisation_energy_eV": 5.12, "bare_electron_affinity_eV": 3.7}, "film": {"formula": "BaO", "space_group": "Fm-3m", "lattice_lengths_A": [5.516, 5.516, 5.516], "face": "(100)", "cells_in_the_ending": 1, "outer_planes_before_relaxing": "BaO, BaO at 2.8 Å", "on_the_relaxed_bare_face": "each element's outermost atom lies at a depth of 0.0 Å for Ba and 0.1 Å for O", "note": "The lattice lengths are the unstrained crystal's, and the bare levels the strained film's.", "hse06_gap_eV": 3.23, "r2scan_rvv10_gap_without_spin_orbit_coupling_eV": 2.27, "spin_orbit_coupling_included": true, "bare_ionisation_energy_eV": 4.17, "bare_electron_affinity_eV": 0.95}, "fit": "3 cells of BaO(100) on 5 of WSe₂(0001), with [001] along [1-100], in 47.1 Å² and 102 atoms; the film is strained by +3.6% and −0.3% in the plane and −0.8% along its normal", "values": {"valence_offset_eV": 0.22, "conduction_offset_eV": 2.03, "work_of_separation_J_per_m2": 0.41, "shortest_distance_across_A": 3.55, "interface_dipole_eV": -0.72, "alignment": "staggered (type II), with the lower conduction edge in WSe₂ and the higher valence edge in BaO"}, "standard_errors": {}, "definitions": {"valence_offset_eV": "The film's valence edge less the substrate's.", "conduction_offset_eV": "The film's conduction edge less the substrate's.", "work_of_separation_J_per_m2": "The energy to part the interface into two relaxed slabs, with the film still strained.", "shortest_distance_across_A": "The shortest distance between an atom of the substrate and one of the film.", "interface_dipole_eV": "How far joining raises the film's levels against the substrate's, from where a common vacuum level puts them."}, "search": ["the learned potential PET-MAD, with D3's dispersion, relaxed 32 placings, and has a work of separation of 0.59 J/m² for this one", "WSe₂ ends, before relaxing and in one cell of its face, in Se, W at 1.7 Å", "BaO ends, before relaxing and in one cell of its face, in BaO, BaO at 2.8 Å"], "other_endings": [], "bonding": "shortest distance across 3.55 Å (Ba–Se, the film's atom first); contacts within 1.17 times their covalent radii and 0.7 Å of both atoms' shortest: Ba–Se 12.7 per nm² at 3.55–3.87 Å", "structure": {"cell_A": [[0.0, 5.715, 0.0], [-8.248, -2.857, 0.0], [0.0, 0.0, 56.0]], "symbols": "Se W Se Se W Se Se W Se Se W Se Se W Se Se W Se Se W Se Se W Se Se W Se Se W Se Se W Se Se W Se Se W Se Se W Se Se W Se Se W Se Se W Se Se W Se Se W Se Se W Se Ba O Ba O Ba O Ba O Ba O Ba O Ba O Ba O Ba O Ba O Ba O Ba O Ba O Ba O Ba O Ba O Ba O Ba O Ba O Ba O Ba O", "substrate_atoms": 60, "positions_from_the_learned_potential_A": [[-4.94, 0.95, 6.6], [-6.59, 1.9, 8.26], [-4.95, 0.95, 9.93], [-6.6, 1.9, 13.24], [-4.95, 0.95, 14.91], [-6.6, 1.9, 16.57], [-4.95, 0.95, 19.78], [-6.6, 1.9, 21.45], [-4.95, 0.95, 23.12], [-6.61, 1.91, 26.41], [-4.96, 0.96, 28.08], [-6.62, 1.91, 29.74], [-1.64, 0.95, 6.6], [-3.3, 1.9, 8.26], [-1.65, 0.95, 9.93], [-3.3, 1.9, 13.24], [-1.65, 0.95, 14.91], [-3.3, 1.9, 16.57], [-1.65, 0.95, 19.78], [-3.3, 1.9, 21.45], [-1.65, 0.95, 23.12], [-3.31, 1.91, 26.42], [-1.66, 0.95, 28.08], [-3.31, 1.9, 29.74], [-3.29, 3.8, 6.6], [-4.95, -0.96, 8.26], [-3.3, 3.8, 9.93], [-4.95, -0.95, 13.24], [-3.3, 3.81, 14.91], [-4.95, -0.95, 16.57], [-3.3, 3.81, 19.78], [-4.95, -0.95, 21.45], [-3.3, 3.81, 23.12], [-4.96, -0.95, 26.42], [-3.31, 3.82, 28.09], [-4.96, -0.96, 29.74], [-6.59, -1.91, 6.6], [-8.24, -0.96, 8.26], [-6.59, -1.91, 9.93], [-0.0, 1.9, 13.24], [-6.6, -1.9, 14.91], [-0.0, 1.9, 16.57], [-6.6, -1.9, 19.78], [-0.0, 1.9, 21.45], [-6.6, -1.9, 23.12], [-0.01, 1.91, 26.41], [-6.61, -1.9, 28.08], [-0.01, 1.91, 29.73], [-8.24, 0.95, 6.6], [-1.65, 4.76, 8.26], [-8.24, 0.95, 9.93], [-1.65, 4.76, 13.24], [-0.0, 3.81, 14.91], [-1.65, 4.76, 16.57], [-0.0, 3.81, 19.78], [-1.65, 4.76, 21.45], [-0.0, 3.81, 23.12], [-1.66, 4.77, 26.42], [-0.01, 3.81, 28.08], [-1.65, 4.77, 29.74], [-0.17, 0.5, 49.4], [-2.92, 0.48, 49.27], [-2.92, 0.51, 46.7], [-0.18, 0.5, 46.76], [-0.17, 0.5, 43.95], [-2.92, 0.5, 43.95], [-2.92, 0.5, 41.21], [-0.17, 0.5, 41.21], [-0.17, 0.5, 38.48], [-2.92, 0.5, 38.48], [-2.93, 0.54, 35.72], [-0.17, 0.51, 35.73], [-2.92, 3.43, 32.97], [-2.93, 0.29, 33.19], [-5.67, 0.5, 49.4], [-0.17, 3.34, 49.27], [-0.17, 3.37, 46.7], [-5.68, 0.5, 46.76], [-5.67, 0.5, 43.95], [-0.17, 3.36, 43.95], [-0.17, 3.36, 41.21], [-5.67, 0.5, 41.21], [-5.67, 0.5, 38.48], [-0.17, 3.36, 38.48], [-0.17, 3.39, 35.72], [-5.67, 0.5, 35.73], [-0.17, 0.55, 32.99], [-0.18, 3.16, 33.19], [-2.92, 3.36, 49.4], [-5.67, 3.34, 49.27], [-5.66, 3.37, 46.7], [-2.93, 3.36, 46.76], [-2.92, 3.36, 43.95], [-5.67, 3.36, 43.95], [-5.67, 3.36, 41.21], [-2.92, 3.36, 41.21], [-2.92, 3.36, 38.48], [-5.67, 3.36, 38.48], [-5.66, 3.4, 35.72], [-2.92, 3.36, 35.74], [-5.67, 0.57, 32.97], [-5.67, 3.15, 33.19]], "relaxed_positions_A": [[-4.94, 0.95, 6.6], [-6.59, 1.9, 8.26], [-4.95, 0.95, 9.93], [-6.6, 1.9, 13.24], [-4.95, 0.95, 14.91], [-6.6, 1.9, 16.57], [-4.95, 0.95, 19.78], [-6.6, 1.9, 21.45], [-4.95, 0.95, 23.12], [-6.61, 1.9, 26.4], [-4.96, 0.95, 28.07], [-6.62, 1.91, 29.74], [-1.64, 0.95, 6.6], [-3.3, 1.9, 8.26], [-1.65, 0.95, 9.93], [-3.3, 1.9, 13.24], [-1.65, 0.95, 14.91], [-3.3, 1.9, 16.57], [-1.65, 0.95, 19.78], [-3.3, 1.9, 21.45], [-1.65, 0.95, 23.12], [-3.31, 1.9, 26.41], [-1.66, 0.95, 28.07], [-3.31, 1.89, 29.74], [-3.29, 3.8, 6.6], [-4.95, -0.96, 8.26], [-3.3, 3.8, 9.93], [-4.95, -0.95, 13.24], [-3.3, 3.81, 14.91], [-4.95, -0.95, 16.57], [-3.3, 3.81, 19.78], [-4.95, -0.95, 21.45], [-3.3, 3.81, 23.12], [-4.96, -0.95, 26.41], [-3.31, 3.81, 28.07], [-4.96, -0.96, 29.74], [-6.59, -1.91, 6.6], [-8.24, -0.96, 8.26], [-6.59, -1.91, 9.93], [0.0, 1.9, 13.24], [-6.6, -1.9, 14.91], [0.0, 1.9, 16.57], [-6.6, -1.9, 19.78], [0.0, 1.9, 21.45], [-6.6, -1.9, 23.12], [-0.01, 1.9, 26.4], [-6.61, -1.91, 28.07], [-0.01, 1.91, 29.73], [-8.24, 0.95, 6.6], [-1.65, 4.76, 8.26], [-8.24, 0.95, 9.93], [-1.65, 4.76, 13.24], [0.0, 3.81, 14.91], [-1.65, 4.76, 16.57], [0.0, 3.81, 19.78], [-1.65, 4.76, 21.45], [0.0, 3.81, 23.12], [-1.66, 4.76, 26.4], [-0.01, 3.81, 28.06], [-1.65, 4.76, 29.74], [-0.18, 0.5, 49.36], [-2.93, 0.48, 49.23], [-2.92, 0.51, 46.66], [-0.18, 0.5, 46.72], [-0.17, 0.51, 43.91], [-2.92, 0.51, 43.91], [-2.92, 0.51, 41.17], [-0.17, 0.51, 41.17], [-0.17, 0.51, 38.44], [-2.92, 0.51, 38.44], [-2.93, 0.53, 35.69], [-0.18, 0.49, 35.63], [-2.93, 3.41, 32.98], [-2.92, 0.36, 33.13], [-5.67, 0.5, 49.36], [-0.18, 3.34, 49.23], [-0.17, 3.37, 46.66], [-5.68, 0.5, 46.72], [-5.67, 0.51, 43.91], [-0.17, 3.36, 43.91], [-0.17, 3.36, 41.17], [-5.67, 0.51, 41.17], [-5.67, 0.51, 38.44], [-0.17, 3.36, 38.44], [-0.18, 3.38, 35.69], [-5.67, 0.49, 35.63], [-0.18, 0.53, 32.99], [-0.18, 3.24, 33.13], [-2.92, 3.36, 49.36], [-5.68, 3.34, 49.23], [-5.67, 3.37, 46.66], [-2.93, 3.36, 46.72], [-2.92, 3.36, 43.91], [-5.67, 3.36, 43.91], [-5.67, 3.36, 41.17], [-2.92, 3.36, 41.17], [-2.92, 3.36, 38.44], [-5.67, 3.36, 38.44], [-5.67, 3.39, 35.69], [-2.92, 3.35, 35.63], [-5.67, 0.55, 32.99], [-5.67, 3.22, 33.13]], "largest_force_eV_per_A": 0.015}, "run_times": ["structure search with the learned potential PET-MAD and D3 (102 atoms): 104 s on 16 vCPUs (AMD EPYC).", "r²SCAN+rVV10 potentials and edges of a bulk crystal in our DFT code, 2 runs (2 to 6 atoms): 4 to 6 s each on 16 vCPUs (AMD EPYC).", "HSE06 band edges of a bulk crystal in our DFT code, 2 runs (2 to 6 atoms): 5 to 15 s each on 16 vCPUs (AMD EPYC).", "r²SCAN+rVV10 relaxation of a slab in our DFT code, 3 runs (42 to 102 atoms): 43 to 463 s each on 16 vCPUs (AMD EPYC).", "r²SCAN+rVV10 single point of a slab in our DFT code, 3 runs (42 to 102 atoms): 29 to 243 s each on 16 vCPUs (AMD EPYC)."]}